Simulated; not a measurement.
{"material": "amorphous As₃₃Si₁₉Te₄₈", "family": "chalcogenide glasses", "design": {"Ge": 0, "As": 33, "Sb": 0, "Si": 19, "Ga": 0, "chalcogens": {"Te": 100}}, "nominal_atomic_percent": {"As": 33, "Si": 19, "Te": 48.0}, "method": "One small cell of this glass, which a learned potential quenched from the melt. r²SCAN-D3 in the DFT code relaxed the atoms without spin, in a cell whose volume the potential had set, and HSE06 was run on the result. A gap lies between a cell's highest filled and lowest empty levels at Γ. The gap without tail states leaves about four orbitals per hundred atoms out of each band. The formation energy is from the elements' crystals, with no correction. The quench is many orders of magnitude faster than any real melt's, and the glass has no hydrogen or pores, so a deposited film may be denser or lighter. This composition may crystallise or unmix when it is really melted. In tests r²SCAN-D3 lowered the potential's resting cells by 20 to 75 meV/atom, so the potential's structures are approximate.", "check_against_measurements": "None of these values has been checked against measurements.", "atoms_in_the_cell": {"As": 26, "Si": 15, "Te": 38}, "shows_crystalline_order": false, "formation_energy_ev_per_atom": 0.069, "r2scan_gap_ev": 0.654, "r2scan_gap_without_tail_states_ev": 1.202, "hse06_gap_ev": 0.919, "hse06_gap_without_tail_states_ev": 1.568, "relaxation": {"converged": true, "steps": 20, "energy_change_ev": -2.044, "largest_force_left_ev_per_angstrom": 0.046}, "structure_from_the_learned_potential": {"cubic_cell_side_angstrom": 13.702, "positions_angstrom": {"As": [[6.155, 7.303, 11.311], [8.513, 9.89, 4.809], [12.572, 0.861, 2.524], [3.02, 0.325, 6.805], [6.652, 11.413, 12.703], [9.746, 11.675, 5.922], [9.281, 5.208, 12.404], [4.354, 0.51, 12.246], [10.509, 10.311, 7.866], [4.792, 11.384, 9.16], [8.359, 9.606, 12.832], [9.915, 9.299, 2.846], [10.638, 5.476, 9.141], [5.186, 8.789, 3.97], [3.241, 7.678, 8.775], [1.68, 8.37, 5.338], [12.797, 13.56, 6.046], [9.854, 5.66, 3.836], [2.548, 2.083, 1.169], [5.941, 10.224, 2.081], [1.092, 5.054, 0.575], [2.881, 2.492, 12.422], [2.854, 10.402, 6.153], [8.17, 1.214, 7.511], [11.865, 7.025, 1.053], [6.414, 8.211, 7.324]], "Si": [[4.741, 3.953, 12.693], [0.902, 13.287, 7.59], [10.46, 11.381, 1.815], [7.966, 9.118, 1.435], [7.312, 11.494, 3.536], [0.344, 1.31, 0.7], [4.411, 9.507, 7.74], [12.589, 12.176, 2.481], [0.366, 1.026, 4.383], [7.774, 12.632, 6.885], [11.015, 4.887, 0.321], [0.53, 13.055, 13.075], [5.988, 6.638, 3.24], [5.451, 6.847, 9.07], [7.12, 11.553, 8.88]], "Te": [[5.889, 12.713, 5.192], [13.007, 3.373, 13.085], [9.242, 1.859, 5.214], [9.885, 3.611, 2.163], [12.38, 13.106, 11.367], [0.519, 11.073, 0.917], [2.622, 13.655, 4.204], [10.59, 4.171, 5.975], [0.489, 1.005, 9.712], [7.401, 6.688, 1.139], [3.967, 6.318, 12.396], [0.846, 3.449, 4.901], [0.152, 7.178, 13.082], [13.412, 5.717, 2.74], [4.964, 9.791, 11.34], [8.686, 13.143, 2.179], [13.404, 7.824, 8.241], [4.136, 4.99, 2.811], [13.24, 5.148, 8.948], [8.218, 9.265, 9.009], [6.453, 3.372, 10.921], [7.47, 5.593, 4.985], [2.313, 2.799, 7.186], [13.113, 11.203, 4.742], [1.182, 10.869, 8.165], [2.794, 8.53, 2.961], [3.897, 13.536, 1.045], [5.368, 4.369, 8.587], [7.836, 12.924, 10.862], [12.177, 2.208, 7.958], [10.14, 3.406, 10.678], [10.638, 10.868, 13.04], [10.513, 7.151, 11.176], [5.858, 3.453, 1.235], [3.122, 6.441, 6.422], [2.457, 12.571, 11.498], [11.139, 8.074, 6.632], [10.236, 0.273, 8.821]]}}, "structure_relaxed_by_dft": {"cubic_cell_side_angstrom": 13.702, "positions_angstrom": {"As": [[6.134, 7.283, 11.723], [8.529, 9.974, 4.65], [12.498, 0.789, 2.518], [3.137, 0.099, 6.464], [6.715, 11.341, 12.67], [9.792, 11.628, 5.948], [9.51, 5.379, 12.266], [4.13, 0.58, 12.155], [10.352, 10.285, 7.945], [4.62, 11.727, 8.996], [8.373, 9.466, 12.786], [9.952, 9.318, 2.758], [10.932, 5.518, 9.068], [5.32, 8.856, 4.014], [3.115, 7.764, 9.095], [1.706, 8.309, 5.53], [12.754, 13.357, 6.062], [9.61, 5.452, 3.509], [2.627, 2.033, 1.438], [5.977, 10.172, 2.028], [1.181, 4.958, 0.518], [2.835, 2.625, 12.7], [2.885, 10.363, 6.275], [8.372, 1.298, 7.315], [11.909, 6.861, 0.84], [6.273, 8.124, 7.581]], "Si": [[4.701, 4.023, 13.207], [0.992, 13.283, 7.443], [10.502, 11.337, 1.616], [7.994, 9.038, 1.397], [7.349, 11.562, 3.365], [0.427, 1.284, 0.866], [4.339, 9.581, 8.015], [12.598, 12.088, 2.394], [0.248, 0.837, 4.371], [7.844, 12.728, 6.84], [11.098, 4.705, 0.2], [0.164, 13.259, 13.037], [6.001, 6.672, 3.272], [5.316, 6.907, 9.497], [6.917, 11.822, 8.827]], "Te": [[6.041, 12.847, 5.055], [13.104, 3.183, 13.094], [9.543, 1.62, 4.975], [9.694, 3.391, 1.818], [11.597, 0.23, 12.357], [0.547, 11.192, 0.717], [2.442, 13.4, 3.967], [10.703, 4.076, 5.529], [0.563, 1.044, 9.444], [7.408, 6.617, 1.187], [3.92, 6.421, 12.885], [0.645, 3.221, 5.28], [13.678, 6.731, 12.571], [13.612, 5.9, 2.605], [5.094, 9.764, 11.31], [8.667, 13.072, 1.819], [13.413, 7.931, 8.331], [3.892, 5.344, 2.94], [13.511, 5.179, 8.709], [8.015, 9.487, 9.116], [6.51, 3.551, 11.513], [7.418, 5.363, 4.898], [3.12, 2.713, 6.403], [13.033, 10.945, 4.566], [1.189, 10.898, 8.227], [2.864, 8.387, 3.176], [4.099, 13.559, 0.956], [5.143, 4.362, 9.263], [7.853, 12.972, 10.87], [12.257, 2.069, 7.593], [10.022, 3.495, 10.478], [10.733, 10.513, 12.935], [10.858, 7.318, 11.049], [5.697, 3.474, 1.793], [3.341, 6.574, 6.707], [2.043, 12.853, 11.298], [11.147, 8.14, 6.686], [10.307, 0.383, 8.876]]}}, "run_times": ["a learned potential's quench at 0.5 K/ps in LAMMPS, 4 melts to a run, 4 runs (400 atoms): 6,336 to 6,481 s each on 4 vCPUs (AMD EPYC).", "a learned potential's quench of 6 small cells in LAMMPS (79 atoms): 223 s on 4 vCPUs (AMD EPYC).", "r²SCAN-D3 relaxation, 6 runs (79 atoms): 116 to 510 s each on 16 vCPUs (Intel Xeon).", "r²SCAN-D3 single point, 6 runs (79 atoms): 22 to 53 s each on 16 vCPUs (Intel Xeon).", "HSE06 single point, 6 runs (79 atoms): 251 to 499 s each on 16 vCPUs (Intel Xeon)."]}